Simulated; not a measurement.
{"property": "segregation of a dopant, solute or vacancy to a planar fault", "host": "Si", "host_structure": "hexagonal-diamond", "fault": "I3 (T2) stacking fault on (0 0 0 1)", "guest": "Pb on a site of Si, neutral", "series": ["Guests on sites of Si at the I3 (T2) stacking fault on (0 0 0 1) in hexagonal-diamond Si"], "definition": "A segregation energy is that of the cell with the guest at a site, less that with it at the reference, 14.6 Å from the fault's middle. A negative one means that the fault binds the guest. The record is for this charge alone, which needn't be the stable one.", "method": "r²SCAN in VASP 6.6.1, with plane waves and PAW, in a fixed periodic cell of 240 sites, in which the faults lie 32 Å apart and the guest 13.3 Å from its images. The learned potential PET-MAD, which knows no charge, relaxed 24 starts, with the guest or its neighbours pushed off each site. r²SCAN relaxed every atom, from each ideal site, shaken and without symmetry. It took the PAW files Si and Pb_d, and our own optimiser moved the atoms. Any Bader charges are critic2's, on VASP's grid, and any moments are within the PAW spheres. The plane waves had a cutoff of 350 eV, with Gaussian smearing of 0.01 eV, and energies are taken to zero width. The k-mesh was 2×2×1, shifted off Γ. Each final structure was run with and without spin, unless it had closed shells and a gap of over 0.4 eV, and the lower state kept. HSE06 and PBEsol repeated the main sites as single points on r²SCAN's structures, at 350 and 350 eV. The structures were scaled by 0.999 for PBEsol, which brings the pure host to that functional's own volume. HSE06 began from r²SCAN's spin, at the one k-point (¼, ¼, ¼) and with a coarser grid for the orbitals, and its energies add r²SCAN's change from those to its own mesh and grid. There is no spin–orbit coupling, and no vibration or temperature. Neighbours are listed out to 2.87 Å, or to 1.22 times the nearest one's distance if that is more. The clean fault's and the perfect crystal's values are from smaller cells, with their own meshes and cutoffs.", "known_errors": "No segregation energy has been checked against a measurement. Wider or longer cells moved ten guests' energies by 0.003 eV (3%) on average, and at most by 0.019. A search with about three times the starts, and harder shakes, changed one of 32 cases drawn at random by over 0.01 eV: an interstitial H, by 0.08. None of those guests had a lone pair. Any checks and tests that are quoted were made in another program, our DFT code, on like cells. On 33 cases in semiconductors, the two programs' segregation energies differed on average by 0.005 eV (2%) in r²SCAN and 0.004 (2%) in HSE06, and at most by 0.04 of 1.5 eV.", "segregation_energy_on_the_site_nearest_the_fault's_middle_eV": {"r2SCAN": 0.006, "HSE06": 0.004, "PBEsol": 0.003}, "sites": [{"height_ang": -1.19, "segregation_energy_eV": {"r2SCAN": 0.006, "HSE06": 0.004, "PBEsol": 0.003}, "r2SCAN": {"without_the_guest": {"stacking": "hexagonal", "neighbours_ang": "3 Si at 2.349, 1 Si at 2.372"}, "neighbours_ang": "3 Si at 2.569, 1 Si at 2.586", "move_off_the_site_ang": 0.02, "bader_charge_e": -0.2, "gap_on_a_mesh_that_misses_the_band_edges_eV": 0.93}}, {"height_ang": -1.98, "segregation_energy_eV": {"r2SCAN": 0.069, "HSE06": 0.063, "PBEsol": 0.061}, "r2SCAN": {"without_the_guest": {"stacking": "cubic", "neighbours_ang": "4 Si at 2.350"}, "neighbours_ang": "1 Si at 2.567, 3 Si at 2.572", "move_off_the_site_ang": 0.01, "bader_charge_e": -0.2, "gap_on_a_mesh_that_misses_the_band_edges_eV": 0.93}}, {"height_ang": -4.33, "segregation_energy_eV": {"r2SCAN": 0.07}, "r2SCAN": {"without_the_guest": {"stacking": "cubic", "neighbours_ang": "4 Si at 2.350"}, "neighbours_ang": "2 Si at 2.569, 2 Si at 2.572", "move_off_the_site_ang": 0.01, "bader_charge_e": -0.2, "gap_on_a_mesh_that_misses_the_band_edges_eV": 0.91}}, {"height_ang": -5.13, "segregation_energy_eV": {"r2SCAN": 0.016}, "r2SCAN": {"without_the_guest": {"stacking": "hexagonal", "neighbours_ang": "3 Si at 2.349, 1 Si at 2.371"}, "neighbours_ang": "3 Si at 2.569, 1 Si at 2.582", "move_off_the_site_ang": 0.01, "bader_charge_e": -0.2, "gap_on_a_mesh_that_misses_the_band_edges_eV": 0.92}}, {"height_ang": -13.83, "segregation_energy_eV": {"r2SCAN": -0.001}, "r2SCAN": {"without_the_guest": {"stacking": "hexagonal", "neighbours_ang": "3 Si at 2.351, 1 Si at 2.369"}, "neighbours_ang": "4 Si at 2.576", "move_off_the_site_ang": 0.02, "bader_charge_e": -0.2, "gap_on_a_mesh_that_misses_the_band_edges_eV": 0.88}}, {"height_ang": 14.63, "role": "the reference", "stands_at_eV": 0.0, "r2SCAN": {"without_the_guest": {"stacking": "hexagonal", "neighbours_ang": "3 Si at 2.351, 1 Si at 2.369"}, "neighbours_ang": "4 Si at 2.576", "move_off_the_site_ang": 0.02, "bader_charge_e": -0.2, "gap_on_a_mesh_that_misses_the_band_edges_eV": 0.88}}], "change_in_the_fault's_energy_for_each_percent_of_those_sites_mJ_per_m2": {"about": "It's an estimate for dilute guests spread at random, with no segregation. One part sums the energies on the 8 atomic planes of Si nearest the fault, and is uncertain by about 0.5, from the reference alone. The other is from the fault's own stress, as each per cent changes the lattice by +0.226%, taken as alike along all axes.", "r2SCAN": 1.4, "its_parts": {"from_the_sites": 4.1}}, "relaxation_volume_at_the_reference_from_the_cell's_pressure_r2SCAN_ang3": 13.6, "clean_fault_r2SCAN": {"energy_mJ_per_m2": -84.4, "expansion_along_the_normal_ang": -0.052, "volume_for_each_site_ang3": 20.08}, "perfect_crystal_r2SCAN": {"space_group": "P6_3/mmc (194)", "unstrained_cell_to_which_the_indices_refer": {"a_ang": 3.829, "b_ang": 3.829, "c_ang": 6.337, "alpha": 90.0, "beta": 90.0, "gamma": 120.0}, "bulk_modulus_at_fixed_shape_and_sites_GPa": 97, "unstrained_gap_on_its_own_denser_mesh_eV": 0.62}, "structures_r2SCAN": {"about": "The atoms are those nearest the guest, in Å from it, with z along the fault's normal.", "cell_ang": [[11.487, -6.632, 0.0], [0.0, 13.264, 0.0], [0.0, 0.0, 31.632]], "at_a_height_of_-1.19_ang": ["Pb 0.000 0.000 0.000", "Si -2.090 -1.207 -0.880", "Si 0.000 2.414 -0.880", "Si 2.091 -1.207 -0.880", "Si -0.001 0.000 2.586", "Si 3.882 -0.006 -0.016", "Si 1.947 -3.359 -0.017", "Si 1.935 3.366 -0.017", "Si -1.947 -3.359 -0.016", "Si -3.883 -0.006 -0.017", "Si -1.936 3.366 -0.017", "Si -1.940 -1.121 3.202", "Si 0.000 2.240 3.202", "Si 1.940 -1.121 3.201", "Si -1.943 -1.121 -3.204", "Si 0.000 2.244 -3.204", "Si 1.943 -1.121 -3.203"], "at_the_reference": ["Pb 0.000 0.000 0.000", "Si -2.092 -1.208 -0.891", "Si 2.092 -1.208 -0.891", "Si 0.000 2.416 -0.891", "Si 0.000 0.000 2.578", "Si 1.935 3.365 -0.020", "Si 3.882 -0.006 -0.020", "Si 1.946 -3.359 -0.020", "Si -3.882 -0.006 -0.020", "Si -1.936 3.365 -0.020", "Si -1.947 -3.359 -0.020", "Si -1.941 -1.121 3.202", "Si 1.941 -1.121 3.201", "Si 0.000 2.241 3.202", "Si -1.942 -1.121 -3.230", "Si 1.941 -1.121 -3.231", "Si 0.000 2.242 -3.230", "Si -0.001 0.000 -3.964"]}, "run_times": ["r²SCAN relaxation of the perfect crystal, in VASP (4 atoms): 144 s on 16 vCPUs (AMD EPYC).", "r²SCAN relaxation of a fault, with single points of it and of the perfect crystal, in VASP (20 atoms): 182 s on 32 vCPUs (AMD EPYC).", "a search of a guest's sites and forms on the learned potential PET-MAD (240 atoms): 86 s on 16 vCPUs (Intel Xeon).", "r²SCAN runs of the wide cell without a guest, in VASP, 2 runs (240 atoms): 573 to 2,358 s each on 32 vCPUs (AMD EPYC).", "r²SCAN relaxation and single point of a guest at one site, in VASP, 6 runs (240 atoms): 1,968 to 4,559 s each on 32 vCPUs (AMD EPYC, Intel Xeon).", "HSE06 single points on r²SCAN's structures, in VASP, 3 runs (240 atoms): 2,043 to 2,355 s each on 32 vCPUs (AMD EPYC, Intel Xeon).", "PBEsol search for the perfect crystal's volume, in VASP (4 atoms): 27 s on 16 vCPUs (AMD EPYC).", "PBEsol single points on r²SCAN's structures, in VASP, 3 runs (240 atoms): 259 to 328 s each on 32 vCPUs (AMD EPYC, Intel Xeon)."]}